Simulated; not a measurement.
{"material": "P6₃/mmc Dy(10-10) on P4/mmm TlAlF₄(001)", "family": "metals on semiconductors and insulators", "design": {"substrate": "TlAlF4", "film": "Dy", "fit": 1}, "method": "One abrupt interface between two stoichiometric slabs in vacuum, at 0 K, with the film strained to the substrate. Indices are on the axes of each space group's standard setting. Each crystal was relaxed beforehand in r²SCAN+rVV10 in VASP. The learned potential PET-MAD ranked its faces and endings, and with D3 chose the arrangement, and but for magnetic metals and some other magnets set the film's thinning and inner displacements and each slab's far face, which DFT holds as they are. r²SCAN+rVV10 in our DFT code (PAW, 480 eV, dipole correction) relaxed up to 6 Å on each side of the interface, and the same atoms of each slab alone, for up to three pairs of endings. The values are those of the pair with the highest work of separation less the cost of its two cuts, which is the potential's less what the bare slabs gain in DFT. Band edges are those of the unstrained bulk crystals in HSE06, plus any spin–orbit shift from r²SCAN in VASP, lined up by the atoms' potentials in each slab's middle, and followed to the interface along any field there.", "check_against_measurements": {"summary": "The barriers were compared with published measurements on 249 pairs, whatever face was measured and with a pair's two barriers related by its measured gap, and were 0.45 eV off for electrons and 0.53 for holes (root mean square), with the largest misses on wide gaps. Their differences between two substrates under one metal beat predicting none, though for electrons only narrowly without the gaps of over 5 eV, but those between two metals on one substrate didn't: they were 0.44 eV off against 0.38, though 70% of those measured at 0.2 eV or more had the right sign. The works were compared with those of 62 pairs, mostly from liquid drops on ceramics or glass and then raised by 28% (the median by which the solid metals' calculated surface energies exceed their liquids' measured surface tensions), and were 0.76 J/m² too high on average, most of all on nitrides, SiC and diamond, and their differences were worse than predicting none (1.04 against 0.54 J/m²). The dipole is unchecked. Where two metals' barriers were calculated to differ by 0.65 eV or more, the measured difference was typically a third of that, so a ranking of metals is the calculation's, and may not hold in real contacts. The 25 electron barriers that were calculated at 0.6 eV or less, with 1.5 eV or more for holes, were 0.5 eV too low on average. About a fifth of the library was added after this comparison: most of its magnets, ordered alloys and semimetals, every crystal of over 24 atoms, and those with Pr, Nd or a noble gas. Eleven electron barriers with those metals, seven of them Cr's, were then 0.77 eV off, or 0.43 without Cr on BN, which was 2.2 eV too low. Three more were stopped unfinished.", "properties": {"electron barrier": {"bar": "missed, with an error in a change of substrate of 0.63 eV, against a bar of 0.40 and 1.31 for predicting no change", "least_change_taken_as_resolved": "0.65 eV"}, "hole barrier": {"bar": "missed, with an error in a change of substrate of 0.80 eV, against a bar of 0.40 and 1.71 for predicting no change", "least_change_taken_as_resolved": "0.8 eV"}}, "failed": {"a barrier's change between two metals on one substrate": "an error of 0.44 eV, against a bar of 0.40 and 0.38 for predicting no change", "work of separation": "an error in a change of 1.04 J/m², against a bar of 0.45 and 0.54 for predicting no change"}}, "known_limit": "Against measurements of liquid metals on crystals with a gap, this method's works of separation did worse than predicting no change. They are those of ideal, clean faces, and can be many times the measured ones, above all on diamond, SiC and nitrides. Where our DFT code holds a lanthanide's 4f shell in the core, it uses pslibrary's PAW files with an added f projector. That projector was set by agreement with VASP, so a repeat in VASP isn't wholly independent.", "warnings": ["The 4f electrons of Dy are held in the core, as for a trivalent atom, by pslibrary's PAW files with an added f projector that was set by agreement with VASP.", "Nothing tests how far the two crystals would react in time, or whether this interface could be grown. Other faces, endings or oxygen contents can give very different values."], "caution": "Some of these results are doubtful; see the notes after them.", "substrate": {"formula": "TlAlF4", "space_group": "P4/mmm", "lattice_lengths_A": [3.623, 3.623, 6.263], "face": "(001)", "cells_in_the_ending": 2, "outer_planes_before_relaxing": "Tl, F₂ at 1.4 Å", "on_the_relaxed_bare_face": "each element's outermost atom lies at a depth of 0.0 Å for Tl, 0.8 Å for F and 2.6 Å for Al", "hse06_gap_eV": 5.26, "r2scan_rvv10_gap_without_spin_orbit_coupling_eV": 4.67, "spin_orbit_coupling_included": true, "bare_ionisation_energy_eV": 6.84, "bare_electron_affinity_eV": 1.58}, "film": {"formula": "Dy", "space_group": "P6_3/mmc", "lattice_lengths_A": [3.62, 3.62, 5.563], "face": "(10-10)", "cells_in_the_ending": 1, "outer_planes_before_relaxing": "Dy, Dy at 1.0 Å", "note": "The lattice lengths are the unstrained crystal's, and the bare levels the strained film's.", "bare_work_function_eV": 3.49}, "fit": "4 cells of Dy(10-10) on 6 of TlAlF₄(001), with [1-210] along [010], in 78.8 Å² and 140 atoms; the film is strained by +0.1% and −2.3% in the plane and +0.7% along its normal", "values": {"electron_barrier_eV": 0.41, "hole_barrier_eV": 4.86, "work_of_separation_J_per_m2": 1.59, "shortest_distance_across_A": 2.21, "interface_dipole_eV": 1.51}, "standard_errors": {}, "definitions": {"electron_barrier_eV": "The substrate's conduction edge less the Fermi level.", "hole_barrier_eV": "The Fermi level less the substrate's valence edge.", "work_of_separation_J_per_m2": "The energy to part the interface into two relaxed slabs, with the film still strained.", "shortest_distance_across_A": "The shortest distance between an atom of the substrate and one of the film.", "interface_dipole_eV": "How far joining raises the film's levels against the substrate's, from where a common vacuum level puts them."}, "search": ["the learned potential PET-MAD, with D3's dispersion, relaxed 32 placings, and has a work of separation of 1.47 J/m² for this one", "TlAlF₄(001) is made neutral by a partly filled outer plane, and ends, before relaxing and in 2 cells of its face, in Tl, F₂ at 1.4 Å", "Dy ends, before relaxing and in one cell of its face, in Dy, Dy at 1.0 Å", "the potential has no spin, and was given Y in place of Dy"], "other_endings": [], "bonding": "shortest distance across 2.21 Å (Dy–F, the film's atom first); contacts within 1.17 times their covalent radii and 0.7 Å of both atoms' shortest: Dy–F 7.6 per nm² at 2.21–2.26 Å, Dy–Tl 3.8 per nm² at 2.76–2.84 Å", "structure": {"cell_A": [[0.0, 7.246, 0.0], [-10.869, -3.623, 0.0], [0.0, 0.0, 44.8]], "symbols": "Tl F F Al F F Al F F F F Tl Tl F F Al F F Al F F F F Tl Tl F F Al F F Al F F F F Tl Tl F F Al F F Al F F F F Tl Tl F F Al F F Al F F F F Tl Tl F F Al F F Al F F F F Tl Tl F F Al F F Al F F F F Tl Tl F F Al F F Al F F F F Tl Tl F F Al F F Al F F F F Tl Dy Dy Dy Dy Dy Dy Dy Dy Dy Dy Dy Dy Dy Dy Dy Dy Dy Dy Dy Dy Dy Dy Dy Dy Dy Dy Dy Dy Dy Dy Dy Dy", "substrate_atoms": 108, "positions_from_the_learned_potential_A": [[-7.24, 0.0, 7.1], [-9.06, -1.8, 7.99], [-9.05, 1.79, 7.99], [-9.06, -1.81, 9.76], [-7.24, -1.49, 9.75], [-5.73, 3.62, 9.79], [-9.06, 1.81, 9.76], [-7.24, 1.49, 9.77], [-8.77, 3.62, 9.76], [-9.04, -1.82, 11.52], [-9.06, 1.83, 11.52], [-7.25, -0.0, 12.89], [-7.25, 3.62, 12.89], [-9.06, -1.81, 14.25], [-9.06, 1.81, 14.25], [-9.06, -1.81, 16.03], [-7.25, -1.81, 16.03], [-5.43, 3.62, 16.03], [-9.06, 1.81, 16.03], [-7.25, 1.81, 16.03], [-9.06, 3.62, 16.03], [-9.06, -1.81, 17.8], [-9.06, 1.81, 17.8], [-7.25, -0.0, 19.16], [-7.25, 3.62, 19.16], [-9.32, -1.58, 20.58], [-9.33, 1.57, 20.58], [-9.05, -1.82, 22.29], [-7.26, -1.95, 21.88], [-5.38, 3.62, 22.51], [-9.05, 1.82, 22.29], [-7.26, 1.95, 21.87], [-9.25, 3.62, 22.05], [-8.62, -2.15, 24.03], [-8.62, 2.16, 24.02], [-4.48, 3.63, 25.49], [-10.86, -3.62, 7.1], [-1.82, 5.45, 7.99], [-1.81, 1.79, 7.99], [-1.81, 5.43, 9.76], [-10.87, 2.13, 9.75], [-9.36, 0.0, 9.79], [-1.81, 1.81, 9.76], [-10.87, -2.13, 9.77], [-1.52, 3.62, 9.76], [-1.8, 5.42, 11.52], [-1.81, 1.83, 11.52], [0.0, 0.0, 12.89], [0.0, 3.62, 12.89], [-1.81, 5.43, 14.25], [-1.81, 1.81, 14.25], [-1.81, 5.43, 16.03], [0.0, 5.43, 16.03], [-9.06, 0.0, 16.03], [-1.81, 1.81, 16.03], [0.0, 1.81, 16.03], [-1.81, 3.62, 16.03], [-1.81, 5.43, 17.8], [-1.81, 1.81, 17.8], [0.0, 0.0, 19.16], [0.0, 3.62, 19.16], [-1.85, 5.27, 20.85], [-1.85, 1.97, 20.85], [-1.81, 5.43, 22.58], [-10.83, 1.68, 22.68], [-8.85, 0.0, 22.62], [-1.82, 1.82, 22.58], [-10.83, -1.68, 22.67], [-1.94, 3.62, 22.86], [-1.76, 5.66, 24.39], [-1.76, 1.6, 24.39], [-10.12, 0.01, 25.66], [-3.62, 3.62, 7.1], [-5.44, 1.82, 7.99], [-5.43, 5.41, 7.99], [-5.43, 1.81, 9.76], [-3.62, 2.13, 9.75], [-2.11, 0.0, 9.79], [-5.43, 5.43, 9.76], [-3.62, 5.12, 9.77], [-5.14, 0.0, 9.76], [-5.42, 1.8, 11.52], [-5.44, -1.8, 11.52], [-3.62, 3.62, 12.89], [-3.62, 0.0, 12.89], [-5.43, 1.81, 14.25], [-5.43, 5.43, 14.25], [-5.43, 1.81, 16.03], [-3.62, 1.81, 16.03], [-1.81, 0.0, 16.03], [-5.43, 5.43, 16.03], [-3.62, 5.43, 16.03], [-5.43, 0.0, 16.03], [-5.43, 1.81, 17.8], [-5.43, 5.43, 17.8], [-3.62, 3.62, 19.16], [-3.62, 0.0, 19.16], [-5.16, 1.96, 20.54], [-5.16, 5.29, 20.54], [-5.47, 1.81, 22.24], [-3.69, 1.7, 22.7], [-1.71, 0.0, 22.44], [-5.46, -1.81, 22.24], [-3.69, 5.54, 22.7], [-5.53, 0.0, 22.08], [-6.0, 1.62, 23.95], [-5.99, -1.61, 23.96], [-4.48, 0.03, 25.69], [-10.14, 1.82, 37.7], [-1.99, 3.63, 36.56], [-10.14, 0.02, 34.58], [-1.99, 5.45, 33.49], [-10.19, 1.83, 31.36], [-1.91, 0.01, 29.91], [-9.94, -0.01, 28.42], [-1.93, 5.4, 26.55], [-4.71, 1.82, 37.7], [-7.42, 0.01, 36.56], [-4.71, 0.02, 34.58], [-7.42, 1.83, 33.49], [-4.66, 1.82, 31.38], [-7.47, 3.65, 30.26], [-4.91, -0.02, 28.43], [-7.32, 1.79, 25.8], [-10.14, -1.8, 37.7], [-1.99, 0.01, 36.56], [-10.14, 3.64, 34.58], [-1.99, 1.83, 33.49], [-10.19, -1.81, 31.36], [-2.02, 3.64, 30.08], [-9.92, 3.62, 28.03], [-1.92, 1.86, 26.56], [-4.71, 5.45, 37.7], [-7.42, 3.63, 36.56], [-4.71, 3.64, 34.58], [-7.42, -1.8, 33.49], [-4.66, 5.44, 31.38], [-7.42, 0.02, 30.42], [-4.92, 3.6, 28.27], [-7.31, -1.77, 25.8]], "relaxed_positions_A": [[-7.24, 0.0, 7.1], [-9.06, -1.8, 7.99], [-9.05, 1.79, 7.99], [-9.06, -1.81, 9.76], [-7.24, -1.49, 9.75], [-5.73, 3.62, 9.79], [-9.06, 1.81, 9.76], [-7.24, 1.49, 9.77], [-8.77, 3.62, 9.76], [-9.04, -1.82, 11.52], [-9.06, 1.83, 11.52], [-7.25, 0.0, 12.89], [-7.25, 3.62, 12.89], [-9.06, -1.81, 14.25], [-9.06, 1.81, 14.25], [-9.06, -1.81, 16.03], [-7.25, -1.81, 16.03], [-5.43, 3.62, 16.03], [-9.06, 1.81, 16.03], [-7.25, 1.81, 16.03], [-9.06, 3.62, 16.03], [-9.06, -1.81, 17.8], [-9.06, 1.81, 17.8], [-7.25, 0.0, 19.16], [-7.25, 3.62, 19.16], [-9.34, -1.6, 20.53], [-9.35, 1.6, 20.53], [-9.06, -1.82, 22.26], [-7.27, -1.95, 21.78], [-5.39, 3.62, 22.44], [-9.06, 1.82, 22.26], [-7.27, 1.96, 21.79], [-9.24, 3.62, 22.01], [-8.6, -2.11, 23.97], [-8.6, 2.12, 23.96], [-4.43, 3.63, 25.41], [-10.86, -3.62, 7.1], [-1.82, 5.45, 7.99], [-1.81, 1.79, 7.99], [-1.81, 5.43, 9.76], [-10.87, 2.13, 9.75], [-9.36, 0.0, 9.79], [-1.81, 1.81, 9.76], [-10.87, -2.13, 9.77], [-1.52, 3.62, 9.76], [-1.8, 5.42, 11.52], [-1.81, 1.83, 11.52], [0.0, 0.0, 12.89], [0.0, 3.62, 12.89], [-1.81, 5.43, 14.25], [-1.81, 1.81, 14.25], [-1.81, 5.43, 16.03], [0.0, 5.43, 16.03], [-9.06, 0.0, 16.03], [-1.81, 1.81, 16.03], [0.0, 1.81, 16.03], [-1.81, 3.62, 16.03], [-1.81, 5.43, 17.8], [-1.81, 1.81, 17.8], [0.0, 0.0, 19.16], [0.0, 3.62, 19.16], [-1.84, 5.33, 20.82], [-1.84, 1.92, 20.82], [-1.82, 5.44, 22.58], [-10.84, 1.67, 22.63], [-8.85, 0.0, 22.5], [-1.82, 1.81, 22.58], [-10.84, -1.67, 22.62], [-1.96, 3.63, 22.75], [-1.78, 5.59, 24.37], [-1.77, 1.66, 24.37], [-10.14, 0.01, 25.59], [-3.62, 3.62, 7.1], [-5.44, 1.82, 7.99], [-5.43, 5.41, 7.99], [-5.43, 1.81, 9.76], [-3.62, 2.13, 9.75], [-2.11, 0.0, 9.79], [-5.43, 5.43, 9.76], [-3.62, 5.12, 9.77], [-5.14, 0.0, 9.76], [-5.42, 1.8, 11.52], [-5.44, -1.8, 11.52], [-3.62, 3.62, 12.89], [-3.62, 0.0, 12.89], [-5.43, 1.81, 14.25], [-5.43, 5.43, 14.25], [-5.43, 1.81, 16.03], [-3.62, 1.81, 16.03], [-1.81, 0.0, 16.03], [-5.43, 5.43, 16.03], [-3.62, 5.43, 16.03], [-5.43, 0.0, 16.03], [-5.43, 1.81, 17.8], [-5.43, 5.43, 17.8], [-3.62, 3.62, 19.16], [-3.62, 0.0, 19.16], [-5.16, 1.96, 20.49], [-5.17, 5.29, 20.49], [-5.48, 1.81, 22.21], [-3.7, 1.69, 22.64], [-1.72, 0.0, 22.47], [-5.48, -1.81, 22.21], [-3.7, 5.55, 22.64], [-5.55, -0.0, 22.0], [-6.04, 1.62, 23.88], [-6.03, -1.61, 23.88], [-4.41, 0.01, 25.58], [-10.16, 1.81, 37.51], [-2.0, 3.62, 36.37], [-10.15, 0.0, 34.39], [-2.0, 5.43, 33.3], [-10.2, 1.85, 31.18], [-1.9, 0.01, 29.84], [-9.95, 0.0, 28.34], [-1.9, 5.41, 26.57], [-4.72, 1.81, 37.51], [-7.44, -0.01, 36.37], [-4.72, 0.0, 34.39], [-7.44, 1.81, 33.3], [-4.68, 1.82, 31.21], [-7.45, 3.62, 30.13], [-4.93, 0.02, 28.34], [-7.3, 1.79, 25.75], [-10.16, -1.81, 37.51], [-2.0, -0.01, 36.37], [-10.15, 3.62, 34.39], [-2.0, 1.81, 33.3], [-10.2, -1.84, 31.19], [-2.01, 3.62, 29.98], [-9.95, 3.63, 27.94], [-1.89, 1.85, 26.57], [-4.72, 5.43, 37.51], [-7.44, 3.62, 36.37], [-4.72, 3.62, 34.39], [-7.44, -1.81, 33.3], [-4.67, 5.44, 31.2], [-7.45, -0.01, 30.39], [-4.87, 3.63, 28.22], [-7.29, -1.78, 25.75]], "largest_force_eV_per_A": 0.057}, "notes_on_the_results": {"warnings": ["TlAlF₄'s bare levels, and so the dipole, are those of its partly filled plane, and may be far from a real surface's. So may the line-up, where the crystals hardly bond.", "The joined cell has rearranged, moving an atom of Tl in TlAlF₄ by 2.8 Å, and another search could end elsewhere."]}, "run_times": ["structure search with the learned potential PET-MAD and D3 (140 atoms): 450 s on 16 vCPUs (AMD EPYC).", "r²SCAN+rVV10 potentials and edges of a bulk crystal in our DFT code (6 atoms): 4 s on 16 vCPUs (AMD EPYC).", "HSE06 band edges of a bulk crystal in our DFT code (6 atoms): 8 s on 16 vCPUs (Intel Xeon).", "r²SCAN+rVV10 relaxation of a slab in our DFT code, 3 runs (32 to 140 atoms): 67 to 278 s each on 16 vCPUs (Intel Xeon).", "r²SCAN+rVV10 single point of a slab in our DFT code (140 atoms): 353 s on 60 vCPUs (Intel Xeon).", "r²SCAN+rVV10 single point of a slab in our DFT code, 2 runs (32 to 108 atoms): 190 to 203 s each on 16 vCPUs (Intel Xeon)."]}